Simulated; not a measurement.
{"formula": "Ba2AuAt", "space_group": "R-3m", "property": "Bader charges", "method": {"name": "r²SCAN+rVV10, with Bader's analysis of the density", "program": "our DFT code", "known_error": "In our tests on over 100 crystals, our DFT code's and VASP's mean charges of an element differed by 0.01 e in the median, and by about 0.3 e at most, in perchlorates, where our DFT code's match a calculation with all the electrons."}, "notes": ["A Bader charge is not an oxidation state: in a salt it's usually smaller, and in an alloy it also counts how the atoms share the space.", "Our own script averages the atoms' charges, and gives any maximum of the density on a bond between two like atoms of a non-metal or metalloid to those atoms.", "Electrons between the atoms, as in an electride, count as an atom's unless the density has a maximum there.", "The values leave out spin–orbit coupling.", "The remaining notes are on the crystal's structure and ground state.", "Nearly all the compounds of At from which the hull is built are copies of like elements' compounds, so a missing competing phase is likelier than usual.", "Spin–orbit coupling, left out unless a result names it, is strong in At. In our r²SCAN tests it raised four astatides' formation energies by 0.2 eV per At atom, lowered KAtF₄'s by as much, and narrowed the astatides' gaps by up to 0.9 eV.", "The ground state's two gaps alone don't show whether spin–orbit coupling has inverted the bands."], "structure": {"cell": {"a": 4.672, "c": 26.696}, "sites": [["Ba", "6c", 0, 0, 0.2654], ["Au", "3a", 0, 0, 0], ["At", "3b", 0, 0, 0.5]], "relaxed_in": "r²SCAN+rVV10", "starting_structure": "a guess, made by putting other elements into another crystal's structure, with its cell estimated from like compounds, by learned potentials and a fit to DFT's volumes"}, "values": {"mean_charges_e": {"Ba": 1.24, "Au": -1.62, "At": -0.85}, "mean_basin_volumes_Å3": {"Ba": 31.8, "Au": 46.4, "At": 58.3}}, "ground_state": {"method": "r²SCAN+rVV10", "program": "our DFT code", "energy_above_hull_meV_per_atom": 0, "magnetic_order": "none"}, "run_times": {"this_property": ["Our DFT code, r²SCAN+rVV10 single point with Bader charges (4 atoms, 256 k-points): 20 s on 4 vCPUs (Intel Xeon)."]}}